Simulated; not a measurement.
{"formula": "Cu2CrTe4", "space_group": "I-42m", "property": "magnetic ordering temperature, exchange couplings and magnons", "method": {"name": "r²SCAN linear response, with a classical Monte Carlo", "program": "The DFT code and UppASD 6.0.2"}, "notes": ["The spins are turned slightly, with all the electrons free to relax, and the energy is mapped on E = −Σ J e·e over pairs of unit vectors, so a positive J favours parallel spins.", "The response is on a k-mesh of 240 points, with 152 empty bands and a smearing of 0.1 eV.", "The model leaves out anisotropy, which can hold a collinear order against a small gain.", "The Curie–Weiss temperature is much rougher than an ordering temperature, and can have the wrong sign where couplings compete.", "A coupling's neighbours are the number of such pairs that an atom of its first site has, on average.", "The values leave out spin–orbit coupling.", "The remaining notes are on the crystal's structure and ground state.", "r²SCAN+rVV10 can give a metal moments that are too large, or that the real one lacks, and can choose the wrong order."], "caution": "Some of these results are doubtful; see the notes after them.", "values": {"neel_temperature_K": null, "mean_field_temperature_K": null, "curie_weiss_temperature_K": -689, "model_keeps_the_order": false, "magnon_bandwidth_meV": null, "mean_spins_within_spheres_μB": {"Cr": 2.31}, "chief_couplings": [{"pair": "Cr–Cr", "distance_Å": 5.64, "neighbours": 2, "spins": "opposed", "J_meV": -26.2}, {"pair": "Cr–Cr", "distance_Å": 5.64, "neighbours": 2, "spins": "parallel", "J_meV": -1.2}, {"pair": "Cr–Cr", "distance_Å": 7.04, "neighbours": 8, "spins": "half opposed", "J_meV": -8.4}, {"pair": "Cr–Cr", "distance_Å": 7.97, "neighbours": 4, "spins": "opposed", "J_meV": -11.8}, {"pair": "Cr–Cr", "distance_Å": 10.64, "neighbours": 16, "spins": "half opposed", "J_meV": {"from": -2.6, "to": -0.8}}]}, "structure": {"cell": {"a": 5.635, "c": 11.615}, "sites": [["Cu", "4c", 0, 0.5, 0], ["Cr", "2a", 0, 0, 0], ["Te", "8i", 0.2507, 0.2507, 0.1353]], "relaxed_in": "r²SCAN+rVV10", "starting_structure": "a guess, made by putting other elements into a structure that a learned potential had relaxed, and scaling its cell"}, "ground_state": {"method": "r²SCAN+rVV10", "program": "dft", "energy_above_hull_meV_per_atom": 193, "magnetic_order": "antiferromagnetic"}, "notes_on_the_results": {"notes": ["In this calculation it is a metal. The moments on Cu (0.13 μB) and Te (0.15 μB) count as induced, and not as spins.", "All of one atom's couplings add up to: Cr +103 meV. In such a sum each counts as positive where it favours this order. The model fades them out between 7 and 14 Å, and each sum is of the faded ones, though the chief couplings are given whole. Pairs that the crystal's symmetry relates have different couplings in this order, which no Heisenberg model on a rigid lattice would give. One cause may be that the order strains the cell, so that the pairs' lengths differ from those listed by up to 0.15 Å. The couplings are therefore averaged for all but the magnons, and then add up to: Cr +46.1 meV. In the model, parallel spins lie 112 meV per spin above this order, with the structure held.", "Cooled in UppASD, the model ends in a spiral or canted state, 2.8 meV per spin below this order. That gain is 10.9% of the cooled state's energy. In that state the Cr–Cr pairs at 5.64 Å that are opposed in this order have a mean cosine of +1.00, and the Cr–Cr pairs at 5.64 Å that are parallel in this order have a mean cosine of −0.92.", "In a classical Monte Carlo (UppASD) the cooled state orders at 100 K, against 196 K in mean field. Since that state isn't the collinear order that was calculated, neither of its temperatures is given as a value. Couplings from small turns may not hold so far from the calculated order, so they suggest only that turning some spins would lower it.", "The remaining notes are on the crystal's structure and ground state.", "In its magnetic order, a distortion strains the crystal by up to 1.6% and shifts atoms by up to 0.02 Å, which is averaged out in the structure that is given."]}, "run_times": {"this_property": ["r²SCAN single point (14 atoms, 48 k-points, spin-polarised, light settings): 44 s on 4 vCPUs (AMD EPYC).", "r²SCAN single point with exchange couplings (14 atoms, 240 k-points, spin-polarised): 18 min on 32 vCPUs (AMD EPYC).", "UppASD, classical Heisenberg Monte Carlo temperature scan with the model's ground state and spin waves (2 spins and 62 couplings per cell, supercells of some thousands of spins): 26 s on 16 vCPUs (Intel Xeon).", "Together these used 9.5 vCPU-hours."]}}